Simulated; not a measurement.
{"material": "C2/c GdNbO₄(22-1) on Fm-3m Na₂O(111)", "family": "junctions of semiconductors and insulators", "design": {"substrate": "Na2O", "film": "GdNbO4", "fit": 1}, "method": "One abrupt interface between two stoichiometric slabs in vacuum, at 0 K, with the film strained to the substrate. Indices are on the axes of each space group's standard setting. Each crystal was relaxed beforehand in r²SCAN+rVV10 in VASP. The learned potential PET-MAD ranked its faces and endings, and with D3 chose the arrangement, and but for magnetic metals and some other magnets set the film's thinning and inner displacements and each slab's far face, which DFT holds as they are. r²SCAN+rVV10 in our DFT code (PAW, 480 eV, dipole correction) relaxed up to 6 Å on each side of the interface, and the same atoms of each slab alone, for up to three pairs of endings. The values are those of the pair with the highest work of separation less the cost of its two cuts, which is the potential's less what the bare slabs gain in DFT. Band edges are those of the unstrained bulk crystals in HSE06, plus any spin–orbit shift from r²SCAN in VASP, lined up by the atoms' potentials in each slab's middle, and followed to the interface along any field there.", "check_against_measurements": {"summary": "The valence offsets were compared with published measurements on 103 pairs, whatever face was measured, and the conduction offsets on 40, many of them derived from measured gaps. They were 0.91 and 0.93 eV off (root mean square). Half of the valence offsets were within 0.38 eV, but 19 missed by over 1 eV, and the worst by 3.9 eV. Sorted afterwards, those with a face that is said to be made neutral by a partly filled plane, or with a warning of a field, did no better than predicting no change, and those with a gap of over 6 eV were about 1.2 eV off. The work and the dipole are unchecked. About a fifth of the library was added after this comparison: most of its magnets, ordered alloys and semimetals, every crystal of over 24 atoms, and those with Pr, Nd or a noble gas.", "properties": {"valence offset": {"bar": "missed, with a mean error in a change of 0.92 eV, against a bar of 0.35 and 1.76 for predicting no change", "least_change_taken_as_resolved": "0.95 eV"}, "conduction offset": {"bar": "missed, with a mean error in a change of 0.70 eV, against a bar of 0.35 and 1.42 for predicting no change", "least_change_taken_as_resolved": "0.95 eV"}}}, "known_limit": "Where our DFT code holds a lanthanide's 4f shell in the core, it uses pslibrary's PAW files with an added f projector. That projector was set by agreement with VASP, so a repeat in VASP isn't wholly independent. Our DFT code often warns that a k-mesh, which is shifted off Γ, lacks the crystal's symmetry. For 107 bulk crystals with that warning, the HSE06 gaps were within 0.1 eV of VASP's. Its effect on the slabs is untested.", "warnings": ["The 4f electrons of Gd are held in the core, as for a trivalent atom, by pslibrary's PAW files with an added f projector that was set by agreement with VASP.", "Nothing tests how far the two crystals would react in time, or whether this interface could be grown. Other faces, endings or oxygen contents can give very different values."], "caution": "Some of these results are doubtful; see the notes after them.", "substrate": {"formula": "Na2O", "space_group": "Fm-3m", "lattice_lengths_A": [5.461, 5.461, 5.461], "face": "(111)", "cells_in_the_ending": 1, "outer_planes_before_relaxing": "Na, O at 0.8 Å, Na at 1.6 Å", "on_the_relaxed_bare_face": "each element's outermost atom lies at a depth of 0.0 Å for Na and 0.8 Å for O", "hse06_gap_eV": 3.59, "r2scan_rvv10_gap_without_spin_orbit_coupling_eV": 2.64, "spin_orbit_coupling_included": false, "bare_ionisation_energy_eV": 3.92, "bare_electron_affinity_eV": 0.33}, "film": {"formula": "GdNbO4", "space_group": "C2/c", "lattice_lengths_A": [7.089, 11.015, 5.095], "face": "(22-1)", "cells_in_the_ending": 1, "outer_planes_before_relaxing": "O, O₃ at 1.1 Å, Gd₂Nb₂ at 1.7 Å, O₃ at 2.3 Å", "on_the_relaxed_bare_face": "each element's outermost atom lies at a depth of 0.0 Å for O, 1.6 Å for Nb and 1.8 Å for Gd", "note": "The lattice lengths are the unstrained crystal's, and the bare levels the strained film's.", "hse06_gap_eV": 5.19, "r2scan_rvv10_gap_without_spin_orbit_coupling_eV": 4.12, "spin_orbit_coupling_included": true, "bare_ionisation_energy_eV": 7.96, "bare_electron_affinity_eV": 2.78}, "fit": "1 cell of GdNbO₄(22-1) on 4 of Na₂O(111), with [1-10] along [1-21], in 51.7 Å² and 156 atoms; the film is strained by +2.9% and +0.3% in the plane and −1.1% along its normal", "values": {"valence_offset_eV": -1.62, "conduction_offset_eV": -0.03, "work_of_separation_J_per_m2": 1.17, "shortest_distance_across_A": 2.19, "interface_dipole_eV": 2.42, "alignment": "between types I and II, as the two conduction edges are nearly level"}, "standard_errors": {}, "definitions": {"valence_offset_eV": "The film's valence edge less the substrate's.", "conduction_offset_eV": "The film's conduction edge less the substrate's.", "work_of_separation_J_per_m2": "The energy to part the interface into two relaxed slabs, with the film still strained.", "shortest_distance_across_A": "The shortest distance between an atom of the substrate and one of the film.", "interface_dipole_eV": "How far joining raises the film's levels against the substrate's, from where a common vacuum level puts them."}, "search": ["the learned potential PET-MAD, with D3's dispersion, relaxed 32 placings, and has a work of separation of 1.30 J/m² for this one", "Na₂O ends, before relaxing and in one cell of its face, in Na, O at 0.8 Å, Na at 1.6 Å", "GdNbO₄ ends, before relaxing and in one cell of its face, in O, O₃ at 1.1 Å, Gd₂Nb₂ at 1.7 Å, O₃ at 2.3 Å", "the potential has no spin, and was given Y in place of Gd"], "other_endings": [], "bonding": "shortest distance across 2.19 Å (Gd–O, the film's atom first); contacts within 1.17 times their covalent radii and 0.7 Å of both atoms' shortest: Gd–O 3.9 per nm² at 2.19 Å, O–Na 17.4 per nm² at 2.30–2.56 Å", "structure": {"cell_A": [[0.0, 6.688, 0.0], [-7.723, 0.0, 0.0], [0.0, 0.0, 53.76]], "symbols": "Na O Na Na O Na Na O Na Na O Na Na O Na Na O Na Na O Na Na O Na Na O Na Na O Na Na O Na Na O Na Na O Na Na O Na Na O Na Na O Na Na O Na Na O Na Na O Na Na O Na Na O Na Na O Na Na O Na Na O Na O O O O Nb Gd Gd Nb O O O O O O O O Nb Gd Gd Nb O O O O O O O O Nb Gd Gd Nb O O O O O O O O Nb Gd Gd Nb O O O O O O O O Nb Gd Gd Nb O O O O O O O O Nb Gd Gd Nb O O O O O O O O Nb Gd Gd Nb O O O O", "substrate_atoms": 72, "positions_from_the_learned_potential_A": [[-3.86, 6.68, 6.9], [-1.93, 1.11, 7.72], [-3.86, 2.23, 8.53], [-1.93, 1.11, 10.1], [-3.86, 2.23, 10.88], [-3.86, -0.0, 11.67], [-3.86, 2.23, 13.25], [-3.86, -0.0, 14.04], [-1.93, 1.11, 14.82], [-3.86, -0.0, 16.4], [-1.93, 1.11, 17.19], [-3.86, 2.23, 17.98], [-1.92, 1.13, 19.49], [-3.8, 2.19, 20.26], [-3.79, 0.03, 21.1], [-3.94, 2.42, 24.45], [-3.63, 0.28, 25.4], [-1.45, 1.31, 24.99], [-5.79, 3.34, 6.9], [-3.86, 4.46, 7.72], [-5.79, 5.57, 8.53], [-3.86, 4.46, 10.1], [-5.79, 5.57, 10.88], [-5.79, 3.34, 11.67], [-5.79, 5.57, 13.25], [-5.79, 3.34, 14.04], [-3.86, 4.46, 14.82], [-5.79, 3.34, 16.4], [-3.86, 4.46, 17.19], [-5.79, 5.57, 17.98], [-3.85, 4.48, 19.48], [-5.74, 5.6, 20.37], [-5.42, 3.38, 21.22], [-6.25, 5.56, 22.59], [-5.66, 3.62, 23.4], [-4.63, 4.89, 25.06], [-7.72, 6.68, 6.9], [-5.79, 1.11, 7.72], [-7.72, 2.23, 8.53], [-5.79, 1.11, 10.1], [-7.72, 2.23, 10.88], [0.0, 0.0, 11.67], [-7.72, 2.23, 13.25], [0.0, 0.0, 14.04], [-5.79, 1.11, 14.82], [0.0, 0.0, 16.4], [-5.79, 1.11, 17.19], [-7.72, 2.23, 17.98], [-5.88, 1.1, 19.64], [-0.06, 2.23, 20.47], [-0.51, 0.04, 21.43], [-7.2, 2.14, 22.71], [-0.04, 0.11, 23.7], [-6.11, 0.95, 25.2], [-1.93, 3.34, 6.9], [-7.72, 4.46, 7.72], [-1.92, 5.57, 8.53], [-0.0, 4.46, 10.1], [-1.93, 5.57, 10.88], [-1.93, 3.34, 11.67], [-1.93, 5.57, 13.25], [-1.93, 3.34, 14.04], [-0.0, 4.46, 14.82], [-1.93, 3.34, 16.4], [-7.72, 4.46, 17.19], [-1.93, 5.57, 17.98], [-7.69, 4.48, 19.66], [-2.0, 5.55, 20.29], [-2.03, 3.38, 21.15], [-1.88, 5.56, 24.65], [-1.96, 3.43, 25.32], [-7.28, 4.11, 24.98], [-0.59, 1.61, 46.86], [-5.84, 3.2, 45.82], [-0.22, 5.53, 45.8], [-4.54, 5.81, 45.61], [-6.22, 4.9, 45.26], [-4.5, 1.41, 45.02], [-2.29, 4.92, 45.02], [-0.52, 1.34, 45.17], [-2.28, 0.52, 44.75], [-6.47, 0.74, 44.48], [-0.96, 3.08, 44.47], [-3.84, 3.4, 43.97], [-6.51, 4.79, 43.42], [-1.94, 5.25, 42.92], [-4.12, 0.89, 42.88], [-0.6, 1.09, 42.55], [-2.31, 0.32, 42.37], [-0.37, 3.47, 42.26], [-6.22, 0.06, 42.21], [-4.23, 3.31, 42.13], [-5.96, 2.51, 41.83], [-2.49, 2.68, 41.58], [-4.53, 5.04, 41.55], [-7.71, 5.4, 40.99], [-2.59, 0.12, 40.58], [-5.74, 0.49, 40.0], [-0.11, 2.82, 39.98], [-4.34, 3.04, 39.74], [-6.07, 2.23, 39.46], [-4.12, 5.45, 39.32], [-2.21, 2.03, 39.3], [-0.26, 5.25, 39.16], [-1.99, 4.44, 38.88], [-6.22, 4.66, 38.65], [-0.59, 0.3, 38.62], [-3.73, 0.67, 38.05], [-6.34, 2.07, 37.63], [-1.77, 2.44, 37.06], [-3.86, 4.77, 37.03], [-0.37, 5.0, 36.8], [-2.1, 4.18, 36.51], [-0.15, 0.72, 36.38], [-5.96, 3.98, 36.36], [-4.01, 0.52, 36.22], [-5.74, 6.39, 35.94], [-2.25, 6.61, 35.7], [-4.34, 2.26, 35.67], [-7.48, 2.63, 35.1], [-2.37, 4.03, 34.69], [-5.52, 4.4, 34.11], [-7.61, 0.04, 34.09], [-4.12, 0.26, 33.85], [-5.85, 6.14, 33.57], [-3.9, 2.68, 33.43], [-1.99, 5.94, 33.41], [-0.03, 2.48, 33.27], [-1.77, 1.66, 32.99], [-6.0, 1.88, 32.76], [-0.36, 4.21, 32.73], [-3.51, 4.58, 32.16], [-6.12, 5.99, 31.74], [-1.58, 6.37, 31.16], [-3.61, 2.02, 31.14], [-0.16, 2.22, 30.88], [-1.89, 1.41, 30.56], [-7.65, 4.62, 30.53], [-5.7, 1.2, 30.52], [-3.77, 4.47, 30.34], [-5.5, 3.64, 30.07], [-2.03, 3.88, 29.79], [-4.13, 6.2, 29.81], [-7.26, 6.57, 29.38], [-2.2, 1.33, 28.7], [-5.21, 1.58, 28.31], [-7.39, 3.99, 28.22], [-3.92, 4.27, 27.91], [-5.62, 3.34, 27.78], [-3.72, 6.61, 27.52], [-1.71, 3.35, 27.46], [-7.61, 6.51, 27.56], [-1.53, 5.67, 27.11], [-6.07, 5.86, 26.72], [-0.14, 1.5, 26.85], [-5.56, 3.03, 26.02]], "relaxed_positions_A": [[-3.86, 6.68, 6.9], [-1.93, 1.11, 7.72], [-3.86, 2.23, 8.53], [-1.93, 1.11, 10.1], [-3.86, 2.23, 10.88], [-3.86, 0.0, 11.67], [-3.86, 2.23, 13.25], [-3.86, 0.0, 14.04], [-1.93, 1.11, 14.82], [-3.86, 0.0, 16.4], [-1.93, 1.11, 17.19], [-3.86, 2.23, 17.98], [-1.91, 1.13, 19.5], [-3.8, 2.19, 20.26], [-3.8, 0.04, 21.08], [-3.94, 2.42, 24.45], [-3.61, 0.28, 25.41], [-1.44, 1.29, 25.03], [-5.79, 3.34, 6.9], [-3.86, 4.46, 7.72], [-5.79, 5.57, 8.53], [-3.86, 4.46, 10.1], [-5.79, 5.57, 10.88], [-5.79, 3.34, 11.67], [-5.79, 5.57, 13.25], [-5.79, 3.34, 14.04], [-3.86, 4.46, 14.82], [-5.79, 3.34, 16.4], [-3.86, 4.46, 17.19], [-5.79, 5.57, 17.98], [-3.86, 4.47, 19.5], [-5.76, 5.59, 20.38], [-5.46, 3.36, 21.22], [-6.2, 5.56, 22.61], [-5.68, 3.6, 23.42], [-4.62, 4.89, 25.07], [-7.72, 6.68, 6.9], [-5.79, 1.11, 7.72], [-7.72, 2.23, 8.53], [-5.79, 1.11, 10.1], [-7.72, 2.23, 10.88], [0.0, 0.0, 11.67], [-7.72, 2.23, 13.25], [0.0, 0.0, 14.04], [-5.79, 1.11, 14.82], [0.0, 0.0, 16.4], [-5.79, 1.11, 17.19], [-7.72, 2.23, 17.98], [-5.88, 1.09, 19.64], [-0.05, 2.22, 20.49], [-0.48, 0.01, 21.43], [-7.23, 2.13, 22.73], [-0.01, 0.09, 23.74], [-6.09, 0.96, 25.22], [-1.93, 3.34, 6.9], [-7.72, 4.46, 7.72], [-1.92, 5.57, 8.53], [-0.0, 4.46, 10.1], [-1.93, 5.57, 10.88], [-1.93, 3.34, 11.67], [-1.93, 5.57, 13.25], [-1.93, 3.34, 14.04], [0.0, 4.46, 14.82], [-1.93, 3.34, 16.4], [-7.72, 4.46, 17.19], [-1.93, 5.57, 17.98], [-7.68, 4.47, 19.66], [-2.0, 5.54, 20.3], [-2.03, 3.38, 21.16], [-1.86, 5.55, 24.63], [-1.96, 3.43, 25.34], [-7.26, 4.11, 25.02], [-0.59, 1.61, 46.98], [-5.84, 3.2, 45.94], [-0.22, 5.53, 45.92], [-4.54, 5.81, 45.72], [-6.22, 4.9, 45.37], [-4.5, 1.41, 45.13], [-2.29, 4.92, 45.13], [-0.52, 1.34, 45.28], [-2.28, 0.52, 44.87], [-6.47, 0.74, 44.59], [-0.96, 3.08, 44.59], [-3.84, 3.4, 44.09], [-6.51, 4.79, 43.53], [-1.94, 5.25, 43.03], [-4.12, 0.89, 42.99], [-0.6, 1.09, 42.67], [-2.31, 0.32, 42.49], [-0.37, 3.47, 42.38], [-6.22, 0.06, 42.32], [-4.23, 3.31, 42.24], [-5.96, 2.51, 41.94], [-2.49, 2.68, 41.69], [-4.53, 5.04, 41.67], [-7.71, 5.4, 41.11], [-2.59, 0.12, 40.69], [-5.74, 0.49, 40.12], [-0.11, 2.82, 40.09], [-4.34, 3.04, 39.86], [-6.07, 2.23, 39.57], [-4.12, 5.45, 39.44], [-2.21, 2.03, 39.42], [-0.26, 5.25, 39.28], [-1.99, 4.44, 39.0], [-6.22, 4.66, 38.76], [-0.59, 0.3, 38.73], [-3.73, 0.67, 38.16], [-6.34, 2.07, 37.75], [-1.77, 2.44, 37.17], [-3.86, 4.77, 37.15], [-0.37, 4.99, 36.91], [-2.1, 4.18, 36.63], [-0.15, 0.72, 36.49], [-5.96, 3.98, 36.47], [-4.01, 0.52, 36.33], [-5.74, 6.39, 36.05], [-2.25, 6.61, 35.82], [-4.34, 2.26, 35.79], [-7.48, 2.63, 35.22], [-2.37, 4.03, 34.8], [-5.52, 4.4, 34.23], [-7.61, 0.04, 34.2], [-4.12, 0.26, 33.97], [-5.85, 6.14, 33.68], [-3.9, 2.67, 33.55], [-1.99, 5.94, 33.53], [-0.03, 2.47, 33.39], [-1.77, 1.66, 33.11], [-6.0, 1.88, 32.87], [-0.36, 4.21, 32.84], [-3.51, 4.58, 32.27], [-6.12, 5.98, 31.86], [-1.57, 6.37, 31.24], [-3.58, 2.03, 31.23], [-0.17, 2.22, 30.99], [-1.88, 1.4, 30.64], [-7.65, 4.63, 30.61], [-5.7, 1.21, 30.61], [-3.76, 4.47, 30.45], [-5.48, 3.64, 30.16], [-2.04, 3.87, 29.88], [-4.11, 6.2, 29.92], [-7.25, 6.59, 29.44], [-2.16, 1.31, 28.77], [-5.19, 1.58, 28.36], [-7.36, 4.0, 28.28], [-3.91, 4.28, 28.0], [-5.59, 3.34, 27.84], [-3.7, 6.6, 27.56], [-1.69, 3.33, 27.51], [-7.59, 6.52, 27.61], [-1.49, 5.67, 27.15], [-6.04, 5.86, 26.77], [-0.12, 1.5, 26.89], [-5.53, 3.04, 26.08]], "largest_force_eV_per_A": 0.054}, "notes_on_the_results": {"warnings": ["The joined cell has rearranged, moving an atom of O in Na₂O by 1.9 Å, and another search could end elsewhere."]}, "run_times": ["structure search with the learned potential PET-MAD and D3 (156 atoms): 490 s on 16 vCPUs (AMD EPYC).", "r²SCAN+rVV10 potentials and edges of a bulk crystal in our DFT code (3 atoms): 9 s on 16 vCPUs (AMD EPYC).", "HSE06 band edges of a bulk crystal in our DFT code (3 atoms): 6 s on 16 vCPUs (Intel Xeon).", "r²SCAN+rVV10 potentials and edges of a bulk crystal in our DFT code (12 atoms): 18 s on 16 vCPUs (AMD EPYC).", "HSE06 band edges of a bulk crystal in our DFT code (12 atoms): 48 s on 16 vCPUs (AMD EPYC).", "r²SCAN+rVV10 relaxation of a slab in our DFT code, 2 runs (84 to 156 atoms): 217 to 1,320 s each on 16 vCPUs (AMD EPYC).", "r²SCAN+rVV10 single point of a slab in our DFT code, 2 runs (84 to 156 atoms): 117 to 683 s each on 16 vCPUs (AMD EPYC).", "r²SCAN+rVV10 relaxation of a slab in our DFT code (72 atoms): 48 s on 16 vCPUs (AMD EPYC).", "r²SCAN+rVV10 single point of a slab in our DFT code (72 atoms): 20 s on 16 vCPUs (AMD EPYC)."]}